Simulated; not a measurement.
{"formula": "FrZnSbTe3", "space_group": "Cmcm", "property": "Bader charges", "method": {"name": "r²SCAN+rVV10, with Bader's analysis of the density", "program": "our DFT code", "known_error": "In our tests on over 100 crystals, our DFT code's and VASP's mean charges of an element differed by 0.01 e in the median, and by about 0.3 e at most, in perchlorates, where our DFT code's match a calculation with all the electrons."}, "notes": ["Sites are numbered by element in the order of the structure's list, and are given only where an element's atoms differ by 0.05 e or more.", "A Bader charge is not an oxidation state: in a salt it's usually smaller, and in an alloy it also counts how the atoms share the space.", "Our own script averages the atoms' charges, and gives any maximum of the density on a bond between two like atoms of a non-metal or metalloid to those atoms.", "Electrons between the atoms, as in an electride, count as an atom's unless the density has a maximum there.", "The values leave out spin–orbit coupling.", "The remaining notes are on the crystal's structure and ground state.", "Nearly all the compounds of Fr from which the hull is built are copies of like elements' compounds, so a missing competing phase is likelier than usual."], "caution": "The crystal's structure or ground state is in some doubt; see the notes after the results.", "values": {"mean_charges_e": {"Fr": 0.78, "Zn": 0.55, "Sb": 0.71, "Te": -0.68}, "charges_of_unlike_sites_e": {"Te1": -0.63, "Te2": -0.7}, "mean_basin_volumes_Å3": {"Fr": 43.5, "Zn": 16.6, "Sb": 24.4, "Te": 43.9}}, "structure": {"cell": {"a": 4.4, "b": 16.868, "c": 11.648}, "sites": [["Fr", "4c", 0, 0.2592, 0.25], ["Zn", "4c", 0, 0.5469, 0.25], ["Sb", "4a", 0, 0, 0], ["Te", "4c", 0, 0.9513, 0.25], ["Te", "8f", 0, 0.3777, 0.5511]], "relaxed_in": "r²SCAN+rVV10", "starting_structure": "a guess, made by putting other elements into another crystal's structure, with its cell estimated from like compounds, by learned potentials and a fit to DFT's volumes"}, "ground_state": {"method": "r²SCAN+rVV10", "program": "our DFT code", "energy_above_hull_meV_per_atom": 0, "magnetic_order": "none"}, "notes_on_the_results": {"notes": ["The remaining notes are on the crystal's structure and ground state.", "The ground state's bands, in r²SCAN+rVV10, touch or overlap only slightly, and that functional can close a real gap."]}, "run_times": {"this_property": ["Our DFT code, r²SCAN+rVV10 single point with Bader charges (12 atoms, 240 k-points): 48 s on 16 vCPUs (Intel Xeon)."]}}